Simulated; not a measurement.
{"material": "C2/m TaSb₂(20-1) on Fm-3m BaTe(100)", "family": "metals on semiconductors and insulators", "design": {"substrate": "BaTe", "film": "TaSb2", "fit": 1}, "method": "One abrupt interface between two stoichiometric slabs in vacuum, at 0 K, with the film strained to the substrate. Indices are on the axes of each space group's standard setting. Each crystal was relaxed beforehand in r²SCAN+rVV10 in VASP. The learned potential PET-MAD ranked its faces and endings, and with D3 chose the arrangement, and but for magnetic metals and some other magnets set the film's thinning and inner displacements and each slab's far face, which DFT holds as they are. r²SCAN+rVV10 in our DFT code (PAW, 480 eV, dipole correction) relaxed up to 6 Å on each side of the interface, and the same atoms of each slab alone, for up to three pairs of endings. The values are those of the pair with the highest work of separation less the cost of its two cuts, which is the potential's less what the bare slabs gain in DFT. Band edges are those of the unstrained bulk crystals in HSE06, plus any spin–orbit shift from r²SCAN in VASP, lined up by the atoms' potentials in each slab's middle, and followed to the interface along any field there.", "check_against_measurements": {"summary": "The barriers were compared with published measurements on 249 pairs, whatever face was measured and with a pair's two barriers related by its measured gap, and were 0.45 eV off for electrons and 0.53 for holes (root mean square), with the largest misses on wide gaps. Their differences between two substrates under one metal beat predicting none, though for electrons only narrowly without the gaps of over 5 eV, but those between two metals on one substrate didn't: they were 0.44 eV off against 0.38, though 70% of those measured at 0.2 eV or more had the right sign. The works were compared with those of 62 pairs, mostly from liquid drops on ceramics or glass and then raised by 28% (the median by which the solid metals' calculated surface energies exceed their liquids' measured surface tensions), and were 0.76 J/m² too high on average, most of all on nitrides, SiC and diamond, and their differences were worse than predicting none (1.04 against 0.54 J/m²). The dipole is unchecked. Where two metals' barriers were calculated to differ by 0.65 eV or more, the measured difference was typically a third of that, so a ranking of metals is the calculation's, and may not hold in real contacts. The 25 electron barriers that were calculated at 0.6 eV or less, with 1.5 eV or more for holes, were 0.5 eV too low on average. About a fifth of the library was added after this comparison: most of its magnets, ordered alloys and semimetals, every crystal of over 24 atoms, and those with Pr, Nd or a noble gas. Eleven electron barriers with those metals, seven of them Cr's, were then 0.77 eV off, or 0.43 without Cr on BN, which was 2.2 eV too low. Three more were stopped unfinished.", "properties": {"electron barrier": {"bar": "missed, with an error in a change of substrate of 0.63 eV, against a bar of 0.40 and 1.31 for predicting no change", "least_change_taken_as_resolved": "0.65 eV"}, "hole barrier": {"bar": "missed, with an error in a change of substrate of 0.80 eV, against a bar of 0.40 and 1.71 for predicting no change", "least_change_taken_as_resolved": "0.8 eV"}}, "failed": {"a barrier's change between two metals on one substrate": "an error of 0.44 eV, against a bar of 0.40 and 0.38 for predicting no change", "work of separation": "an error in a change of 1.04 J/m², against a bar of 0.45 and 0.54 for predicting no change"}}, "known_limit": "Against measurements of liquid metals on crystals with a gap, this method's works of separation did worse than predicting no change. They are those of ideal, clean faces, and can be many times the measured ones, above all on diamond, SiC and nitrides. Our DFT code often warns that a k-mesh, which is shifted off Γ, lacks the crystal's symmetry. For 107 bulk crystals with that warning, the HSE06 gaps were within 0.1 eV of VASP's. Its effect on the slabs is untested.", "warnings": ["Nothing tests how far the two crystals would react in time, or whether this interface could be grown. Other faces, endings or oxygen contents can give very different values."], "caution": "Some of these results are doubtful; see the notes after them.", "substrate": {"formula": "BaTe", "space_group": "Fm-3m", "lattice_lengths_A": [7.02, 7.02, 7.02], "face": "(100)", "cells_in_the_ending": 1, "outer_planes_before_relaxing": "BaTe, BaTe at 3.5 Å", "on_the_relaxed_bare_face": "each element's outermost atom lies at a depth of 0.0 Å for Te and 0.1 Å for Ba", "hse06_gap_eV": 2.04, "r2scan_rvv10_gap_without_spin_orbit_coupling_eV": 1.92, "spin_orbit_coupling_included": true, "bare_ionisation_energy_eV": 4.57, "bare_electron_affinity_eV": 2.53}, "film": {"formula": "TaSb2", "space_group": "C2/m", "lattice_lengths_A": [10.245, 3.672, 8.328], "face": "(20-1)", "cells_in_the_ending": 1, "outer_planes_before_relaxing": "Sb, Sb at 0.3 Å, Ta at 1.0 Å, Ta at 2.1 Å", "on_the_relaxed_bare_face": "each element's outermost atom lies at a depth of 0.0 Å for Sb and 1.1 Å for Ta", "note": "The lattice lengths are the unstrained crystal's, and the bare levels the strained film's.", "bare_work_function_eV": 4.88}, "fit": "4 cells of TaSb₂(20-1) on 4 of BaTe(100), with [010] along [001], in 98.6 Å² and 120 atoms; the film is strained by −2.9% and −4.4% in the plane and +2.6% along its normal", "values": {"electron_barrier_eV": 1.52, "hole_barrier_eV": 0.52, "work_of_separation_J_per_m2": 0.46, "shortest_distance_across_A": 3.64, "interface_dipole_eV": 0.83}, "standard_errors": {}, "definitions": {"electron_barrier_eV": "The substrate's conduction edge less the Fermi level.", "hole_barrier_eV": "The Fermi level less the substrate's valence edge.", "work_of_separation_J_per_m2": "The energy to part the interface into two relaxed slabs, with the film still strained.", "shortest_distance_across_A": "The shortest distance between an atom of the substrate and one of the film.", "interface_dipole_eV": "How far joining raises the film's levels against the substrate's, from where a common vacuum level puts them."}, "search": ["the learned potential PET-MAD, with D3's dispersion, relaxed 32 placings, and has a work of separation of 0.52 J/m² for this one", "BaTe ends, before relaxing and in one cell of its face, in BaTe, BaTe at 3.5 Å", "TaSb₂ ends, before relaxing and in one cell of its face, in Sb, Sb at 0.3 Å, Ta at 1.0 Å, Ta at 2.1 Å"], "other_endings": [], "bonding": "shortest distance across 3.64 Å (Sb–Ba, the film's atom first); contacts within 1.17 times their covalent radii and 0.7 Å of both atoms' shortest: Sb–Ba 8.1 per nm² at 3.64–4.05 Å, Ta–Ba 2.0 per nm² at 4.26–4.33 Å", "structure": {"cell_A": [[4.964, 4.964, 0.0], [-9.928, 9.928, 0.0], [0.0, 0.0, 48.0]], "symbols": "Ba Te Ba Te Ba Te Ba Te Ba Te Ba Te Ba Te Ba Te Ba Te Ba Te Ba Te Ba Te Ba Te Ba Te Ba Te Ba Te Ba Te Ba Te Ba Te Ba Te Ba Te Ba Te Ba Te Ba Te Sb Sb Ta Ta Sb Sb Sb Sb Ta Ta Sb Sb Sb Sb Ta Ta Sb Sb Sb Sb Ta Ta Sb Sb Sb Sb Ta Ta Sb Sb Sb Sb Ta Ta Sb Sb Sb Sb Ta Ta Sb Sb Sb Sb Ta Ta Sb Sb Sb Sb Ta Ta Sb Sb Sb Sb Ta Ta Sb Sb Sb Sb Ta Ta Sb Sb Sb Sb Ta Ta Sb Sb", "substrate_atoms": 48, "positions_from_the_learned_potential_A": [[-2.48, 7.45, 6.97], [-4.96, 4.97, 6.89], [-4.96, 4.97, 10.38], [-2.48, 7.45, 10.4], [-2.48, 7.45, 13.9], [0.0, 9.93, 13.9], [-4.96, 4.96, 17.41], [-2.48, 7.45, 17.41], [-2.46, 7.45, 20.93], [-4.97, 5.0, 20.9], [-4.99, 5.05, 24.45], [-2.39, 7.45, 24.37], [-7.44, 7.45, 6.97], [-4.96, 9.93, 6.89], [-4.96, 9.93, 10.38], [-7.44, 7.45, 10.4], [-7.45, 7.45, 13.9], [-4.96, 9.93, 13.9], [-4.96, 9.93, 17.41], [-2.48, 12.41, 17.41], [-7.45, 7.47, 20.92], [-4.93, 9.93, 20.93], [-4.9, 9.96, 24.52], [-7.43, 7.57, 24.32], [-7.44, 12.41, 6.97], [0.0, 0.0, 6.89], [-9.92, 9.93, 10.38], [2.49, 2.49, 10.4], [2.48, 2.48, 13.9], [0.0, 0.0, 13.9], [0.0, 0.0, 17.41], [2.48, 2.48, 17.41], [-7.46, 12.37, 20.92], [4.92, 4.96, 20.89], [4.87, 4.96, 24.45], [-7.48, 12.3, 24.34], [-2.48, 2.49, 6.97], [0.0, 4.97, 6.89], [0.01, 4.97, 10.38], [-2.48, 2.49, 10.4], [2.48, 7.45, 13.9], [-0.0, 4.96, 13.9], [0.0, 4.96, 17.41], [2.48, 7.45, 17.41], [2.44, 7.43, 20.91], [-0.02, 4.93, 20.91], [-0.05, 4.87, 24.48], [2.34, 7.41, 24.3], [-0.69, 1.76, 41.11], [-7.75, 8.84, 40.87], [-5.52, 14.05, 39.92], [-6.2, 7.28, 38.82], [-3.94, 12.47, 38.25], [0.19, 0.9, 37.8], [2.59, 5.94, 35.88], [-4.45, 12.99, 35.55], [0.29, 0.8, 34.88], [-2.93, 11.45, 33.69], [-8.11, 9.18, 33.03], [3.46, 5.07, 32.7], [-2.83, 11.35, 30.78], [-8.63, 9.72, 30.32], [3.57, 4.98, 29.73], [-7.06, 8.15, 28.67], [-4.79, 13.29, 27.67], [-0.73, 1.88, 27.5], [-4.41, 7.97, 41.11], [-1.55, 5.11, 40.87], [-4.28, 5.36, 39.92], [0.01, 3.56, 38.82], [-2.7, 3.78, 38.25], [-3.54, 7.1, 37.8], [-6.1, 7.18, 35.88], [-3.21, 4.31, 35.55], [-3.43, 7.01, 34.88], [-1.68, 2.76, 33.69], [-1.91, 5.46, 33.03], [-5.22, 6.31, 32.7], [-1.57, 2.67, 30.78], [-2.44, 5.98, 30.34], [-5.14, 6.2, 29.73], [-0.84, 4.43, 28.69], [-3.52, 4.64, 27.68], [-4.48, 8.01, 27.55], [1.8, 4.25, 41.11], [-5.27, 11.32, 40.87], [-8.0, 11.57, 39.92], [-3.72, 9.76, 38.82], [-6.42, 9.98, 38.25], [2.67, 3.38, 37.8], [0.11, 3.46, 35.88], [-6.94, 10.51, 35.55], [2.77, 3.28, 34.88], [-5.41, 8.97, 33.69], [-5.63, 11.67, 33.03], [0.98, 2.59, 32.7], [-5.31, 8.86, 30.78], [-6.14, 12.21, 30.34], [1.09, 2.49, 29.74], [-4.59, 10.62, 28.69], [-7.3, 10.85, 27.73], [1.76, 4.32, 27.56], [-1.93, 10.45, 41.11], [0.93, 7.59, 40.87], [-1.8, 7.84, 39.92], [2.49, 6.04, 38.82], [-0.22, 6.26, 38.25], [-1.06, 9.58, 37.8], [-3.62, 9.66, 35.88], [-0.73, 6.79, 35.55], [-0.95, 9.49, 34.88], [0.8, 5.24, 33.69], [0.58, 7.94, 33.03], [-2.74, 8.8, 32.7], [0.91, 5.15, 30.79], [0.05, 8.48, 30.32], [-2.65, 8.68, 29.73], [1.62, 6.9, 28.68], [-1.08, 7.14, 27.73], [-2.03, 10.5, 27.49]], "relaxed_positions_A": [[-2.48, 7.45, 6.97], [-4.96, 4.97, 6.89], [-4.96, 4.97, 10.38], [-2.48, 7.45, 10.4], [-2.48, 7.45, 13.9], [0.0, 9.93, 13.9], [-4.96, 4.96, 17.41], [-2.48, 7.45, 17.41], [-2.5, 7.48, 20.89], [-4.99, 5.0, 20.91], [-5.03, 5.05, 24.4], [-2.51, 7.53, 24.32], [-7.44, 7.45, 6.97], [-4.96, 9.93, 6.89], [-4.96, 9.93, 10.38], [-7.44, 7.45, 10.4], [-7.45, 7.45, 13.9], [-4.96, 9.93, 13.9], [-4.96, 9.93, 17.41], [-2.48, 12.41, 17.41], [-7.45, 7.5, 20.93], [-4.96, 9.98, 20.95], [-4.97, 10.06, 24.46], [-7.44, 7.63, 24.42], [-7.44, 12.41, 6.97], [0.0, 0.0, 6.89], [-9.92, 9.93, 10.38], [2.49, 2.49, 10.4], [2.48, 2.48, 13.9], [0.0, 0.0, 13.9], [0.0, 0.0, 17.41], [2.48, 2.48, 17.41], [-7.49, 12.42, 20.88], [4.92, 4.98, 20.9], [4.87, 5.01, 24.39], [-7.56, 12.44, 24.32], [-2.48, 2.49, 6.97], [0.0, 4.97, 6.89], [0.01, 4.97, 10.38], [-2.48, 2.49, 10.4], [2.48, 7.45, 13.9], [0.0, 4.96, 13.9], [0.0, 4.96, 17.41], [2.48, 7.45, 17.41], [2.42, 7.44, 20.92], [-0.06, 4.96, 20.93], [-0.14, 4.95, 24.43], [2.29, 7.42, 24.39], [-0.66, 1.74, 41.16], [-7.73, 8.81, 40.93], [-5.5, 14.02, 39.98], [-6.18, 7.26, 38.88], [-3.92, 12.44, 38.31], [0.21, 0.87, 37.86], [2.61, 5.92, 35.93], [-4.43, 12.97, 35.61], [0.31, 0.78, 34.94], [-2.9, 11.43, 33.75], [-8.09, 9.16, 33.08], [3.49, 5.05, 32.76], [-2.8, 11.33, 30.79], [-8.59, 9.67, 30.34], [3.59, 4.95, 29.78], [-7.03, 8.11, 28.64], [-4.78, 13.25, 27.66], [-0.62, 1.77, 27.6], [-4.39, 7.95, 41.16], [-1.52, 5.09, 40.93], [-4.25, 5.34, 39.98], [0.03, 3.53, 38.88], [-2.68, 3.76, 38.31], [-3.51, 7.08, 37.86], [-6.08, 7.16, 35.93], [-3.19, 4.28, 35.61], [-3.41, 6.98, 34.94], [-1.66, 2.74, 33.75], [-1.88, 5.44, 33.08], [-5.2, 6.29, 32.76], [-1.55, 2.64, 30.79], [-2.4, 5.94, 30.35], [-5.11, 6.18, 29.78], [-0.82, 4.4, 28.67], [-3.48, 4.63, 27.66], [-4.38, 7.94, 27.62], [1.82, 4.22, 41.16], [-5.25, 11.29, 40.93], [-7.98, 11.54, 39.98], [-3.69, 9.74, 38.88], [-6.4, 9.96, 38.31], [2.69, 3.35, 37.86], [0.13, 3.43, 35.93], [-6.91, 10.49, 35.61], [2.8, 3.26, 34.94], [-5.38, 8.95, 33.75], [-5.61, 11.64, 33.08], [1.01, 2.57, 32.76], [-5.29, 8.85, 30.79], [-6.1, 12.17, 30.35], [1.12, 2.46, 29.79], [-4.55, 10.59, 28.66], [-7.27, 10.81, 27.71], [1.83, 4.23, 27.64], [-1.9, 10.43, 41.16], [0.96, 7.57, 40.93], [-1.77, 7.82, 39.98], [2.51, 6.01, 38.88], [-0.19, 6.24, 38.31], [-1.03, 9.56, 37.86], [-3.59, 9.64, 35.93], [-0.71, 6.77, 35.61], [-0.93, 9.47, 34.94], [0.82, 5.22, 33.75], [0.6, 7.92, 33.08], [-2.72, 8.77, 32.76], [0.93, 5.14, 30.79], [0.11, 8.44, 30.34], [-2.62, 8.65, 29.79], [1.66, 6.88, 28.64], [-1.04, 7.12, 27.72], [-1.93, 10.4, 27.59]], "largest_force_eV_per_A": 0.06}, "notes_on_the_results": {"warnings": ["TaSb₂ has few states at its Fermi level, which its faces, strain or doping can therefore move, and it's calculated without spin–orbit coupling."]}, "run_times": ["structure search with the learned potential PET-MAD and D3 (120 atoms): 138 s on 16 vCPUs (AMD EPYC).", "r²SCAN+rVV10 potentials and edges of a bulk crystal in our DFT code (2 atoms): 9 s on 16 vCPUs (AMD EPYC).", "HSE06 band edges of a bulk crystal in our DFT code (2 atoms): 9 s on 16 vCPUs (AMD EPYC).", "r²SCAN+rVV10 relaxation of a slab in our DFT code, 3 runs (48 to 120 atoms): 20 to 384 s each on 16 vCPUs (AMD EPYC, Intel Xeon).", "r²SCAN+rVV10 single point of a slab in our DFT code (120 atoms): 632 s on 60 vCPUs (AMD EPYC).", "r²SCAN+rVV10 single point of a slab in our DFT code, 2 runs (48 to 72 atoms): 144 to 346 s each on 16 vCPUs (Intel Xeon)."]}